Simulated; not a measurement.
{"formula": "Cs3OsO5", "space_group": "Cmcm", "property": "Bader charges", "method": {"name": "r²SCAN, with Bader's analysis of the density", "program": "our DFT code", "known_error": "In our tests on over 100 crystals, our DFT code's and VASP's mean charges of an element differed by 0.01 e in the median, and by about 0.3 e at most, in perchlorates, where our DFT code's match a calculation with all the electrons."}, "notes": ["Sites are numbered by element in the order of the structure's list, and are given only where an element's atoms differ by 0.05 e or more.", "A Bader charge is not an oxidation state: in a salt it's usually smaller, and in an alloy it also counts how the atoms share the space.", "Our own script averages the atoms' charges, and gives any maximum of the density on a bond between two like atoms of a non-metal or metalloid to those atoms.", "The values leave out spin–orbit coupling.", "The remaining notes are on the crystal's structure and ground state.", "The magnetic orders were compared without spin–orbit coupling, which is strong on Os, and can change which is lowest.", "r²SCAN can choose the wrong magnetic order, or give one to a crystal that really has none."], "caution": "The crystal's structure or ground state is in some doubt; see the notes after the results.", "structure": {"cell": {"a": 9.757, "b": 8.721, "c": 9.121}, "sites": [["Cs", "4c", 0, 0.2014, 0.25], ["Cs", "8e", 0.2723, 0, 0], ["Os", "4c", 0, 0.7475, 0.25], ["O", "4c", 0, 0.5392, 0.25], ["O", "8f", 0, 0.1608, 0.5758], ["O", "8g", 0.1924, 0.7452, 0.25]], "relaxed_in": "r²SCAN", "starting_structure": "a guess, made by putting other elements into another crystal's structure, and relaxing or resizing it with learned potentials"}, "values": {"mean_charges_e": {"Cs": 0.87, "Os": 2.62, "O": -1.05}, "charges_of_unlike_sites_e": {"O1": -1.04, "O2": -1.01, "O3": -1.09}, "mean_basin_volumes_Å3": {"Cs": 33.8, "Os": 11.3, "O": 16.3}}, "ground_state": {"method": "r²SCAN", "program": "our DFT code", "energy_above_hull_meV_per_atom": 0, "magnetic_order": "antiferromagnetic"}, "notes_on_the_results": {"notes": ["The remaining notes are on the crystal's structure and ground state.", "Without a U, the gap in r²SCAN of a compound with moments on an open d shell can be several times too narrow."]}, "run_times": {"this_property": ["Our DFT code, r²SCAN single point with Bader charges (18 atoms, 108 k-points, spin-polarised): 39 s on 16 vCPUs (AMD EPYC)."]}}